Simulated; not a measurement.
{"step": "CH3N* → CH2N* + H*", "face": "RuAl(100)", "method": "r²SCAN+rVV10 single points in two plane-wave PAW programs, our DFT code and VASP 6.6.1 (at 600 eV, mostly on its GW or hard potentials, with real-space projectors and from a rough start in RPBE), on a saddle and the minima on its two sides, as rev-vdW-DF2 made them from a learned potential's path. They share the slab of 84 atoms, the k-mesh and the smearing. Both values are without spin, so that they can be compared. rev-vdW-DF2 found no moment at the saddle, though r²SCAN may have a lower, magnetic state. The minima needn't be the lowest states of the reactants and products, and a star marks what is adsorbed. This tests the programs, and says nothing of the functional's own error.", "bonded": {"before": "N to 2 Al", "top": "H to 1 Al; N to 2 Al", "after": "H to 1 Al; N to 2 Al"}, "top_above_the_minimum_before_it_eV": {"our DFT code": 0.714, "VASP": 0.708, "difference": "0.006 eV, 0.8% of their mean size"}, "top_above_the_minimum_after_it_eV": {"our DFT code": 0.25, "VASP": 0.248, "difference": "0.002 eV, 0.8% of their mean size"}, "run_times": ["r²SCAN+rVV10 single point on a slab in our DFT code, with a search for lower electronic states, 3 runs (89 atoms): 121 to 157 s each on 16 vCPUs (AMD EPYC)."]}